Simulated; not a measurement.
{"formula": "Ba8NiAu2", "space_group": "C2/m", "property": "Bader charges", "method": {"name": "r²SCAN, with Bader's analysis of the density", "program": "our DFT code", "known_error": "In our tests on over 100 crystals, our DFT code's and VASP's mean charges of an element differed by 0.01 e in the median, and by about 0.3 e at most, in perchlorates, where our DFT code's match a calculation with all the electrons."}, "notes": ["Sites are numbered by element in the order of the structure's list, and are given only where an element's atoms differ by 0.05 e or more.", "A Bader charge is not an oxidation state: in a salt it's usually smaller, and in an alloy it also counts how the atoms share the space.", "Our own script averages the atoms' charges, and gives any maximum of the density on a bond between two like atoms of a non-metal or metalloid to those atoms.", "Electrons between the atoms, as in an electride, count as an atom's unless the density has a maximum there.", "The values leave out spin–orbit coupling.", "The remaining notes are on the crystal's structure and ground state.", "r²SCAN can give a metal moments that are too large, or that the real one lacks, and can choose the wrong order."], "caution": "The crystal's structure or ground state is in some doubt; see the notes after the results.", "values": {"mean_charges_e": {"Ba": 0.7, "Ni": -1.84, "Au": -1.87}, "charges_of_unlike_sites_e": {"Ba1": 0.55, "Ba2": 0.68, "Ba3": 0.78}, "mean_basin_volumes_Å3": {"Ba": 47.4, "Ni": 44.6, "Au": 53.4}}, "structure": {"cell": {"a": 14.015, "b": 10.13, "c": 7.867, "beta": 108.15}, "sites": [["Ba", "4i", 0.1333, 0, 0.7579], ["Ba", "4i", 0.424, 0, 0.2387], ["Ba", "8j", 0.1432, 0.2035, 0.2508], ["Ni", "2a", 0, 0, 0], ["Au", "4i", 0.311, 0, 0.5486]], "relaxed_in": "r²SCAN", "starting_structure": "a guess, made by putting other elements into a known structure and scaling its cell"}, "ground_state": {"method": "r²SCAN", "program": "our DFT code", "energy_above_hull_meV_per_atom": null, "magnetic_order": "ferromagnetic", "kind_of_order_is_decided_in_this_method": false}, "notes_on_the_results": {"notes": ["The remaining notes are on the crystal's structure and ground state.", "The magnetic order is undecided, since no order with opposed spins was tried."]}, "run_times": {"this_property": ["Our DFT code, r²SCAN single point with Bader charges (11 atoms, 175 k-points, spin-polarised): 2.0 min on 16 vCPUs (Intel Xeon)."]}}